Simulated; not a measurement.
{"reaction": "CrO2Cl2 + SiH2I2 → CrO2ClI + SiH2ClI", "what": "Exchange of ligands in the gas: Cl on Cr changes places with I on the Si of SiH2I2.", "about": "One reaction of two uncharged molecules in the gas. The first is a precursor for atomic layer or chemical vapour deposition, a fragment of one or the product of its earlier exchanges, and the other a co-reactant, etchant, by-product or radical that it may meet. Such reactions run where doses overlap, and are only analogues of those on a surface. The reaction was listed by rule, so the same pair may react faster in another way, and its molecules may never have been made. Each is taken as a monomer, though some, such as BH3 and many of Al's, dimerise. Formulas show which atoms are joined, and no multiple bonds.", "method": {"program": "PySCF 2.15.1, in Gaussian basis sets with density fitting. Elements beyond Kr have scalar-relativistic core potentials, and lighter ones no relativity.", "search": "The learned potential OrbMol-v2 searched each molecule's shapes, conformers and spins. It sought the path from random guesses with the bonds half made, and by drawing the free molecules together, and followed each saddle down on both sides. Isomers of one complex are taken to interconvert freely.", "structures": "The lowest few forms of each molecule and the lowest path's saddles were relaxed in ωB97X-D3(BJ), in def2-TZVP with def2-SVP on C and H. So were that path's intermediates, and the reactants' complex and the deepest one where the potential binds them by over 34 kJ/mol, in one whole spin. That functional also gave the harmonic vibrations (by finite differences), the dipoles, the Mayer bond orders and the Hirshfeld charges, whose free atoms are spherical, spin-restricted Hartree–Fock ones.", "energies": "Single points on those structures in def2-TZVPD, with no counterpoise correction. ωB97M-V is the main method, and each molecule has the spin that is lowest in it. Open shells are unrestricted, and so is a singlet saddle, pair's complex or molecule with a partly filled d shell, where ωB97X-D3(BJ) finds that lower. Those states were tested for stability only in that functional, from which the others start. The d⁰ molecules of Cr, Ru and Os were tested too, unless a doubt says otherwise, but are taken as open shells only where all four functionals prefer that by 8 kJ/mol or more, since exact exchange favours it. Other singlet molecules are restricted and untested. r²SCAN has no exact exchange, and usually puts barriers too low. Spin–orbit coupling is left out, but for the levels of free O, OH and halogen atoms, which are from separate first-order PBE0 runs in our DFT code.", "CCSD(T)": "On restricted Hartree–Fock orbitals with a frozen core, in def2-TZVPP, plus MP2's change on going to def2-QZVPP. It isn't extrapolated to a complete basis. Transition metals' outer s and p shells, and the d shells of Ga to Br and In to I, are correlated in these valence bases with no counterpoise correction, which overbinds their saddles and complexes (by up to 26 kJ/mol, or 39%, in a few tests in MP2).", "thermal_terms": "Ideal gases at 1 bar, of rigid rotors with unscaled harmonic vibrations, each in one conformer. The entropy of modes under about 100 cm⁻¹ is damped by Grimme's formula. All the methods share these terms.", "rates": "Transition-state theory from the free reactants over each saddle, with Eckart's tunnelling. That is in series with their meeting, as hard spheres 5 Å across, and with the products' parting, by detailed balance with such a meeting (or for a single product, with its falling apart at kT/h). They're forward rates, in the limit of high pressure, with any complex in a steady state. An error of 10 kJ/mol changes one eightfold at 300 °C. The shared entropies' error can be tenfold too, and isn't in the spread."}, "known_errors": ["Against measurements on small molecules, ωB97M-V missed three of our five marks. Its reaction enthalpies are off by 7 kJ/mol on average (8%) in 27 cases with no transition metal, which passed, and by 20 (24%) in 14 with one, which missed. Its 16 rates of abstraction are off threefold on average, which passed. Its 12 other rates are off twentyfold, and their changes between like cases by 106%, which missed. The worst are its only two of transition metals: Ti(NMe2)4 with NH3 is ten million times too slow, for no known reason, and Fe(CO)4 with H2, which changes spin, 20,000 times too fast. Its 20 activation energies are off by 7 kJ/mol (42%), which missed. In that order CCSD(T), which lacks that Ti case, is off by 6%, 16%, elevenfold, eightfold and 21%. Four more cases have no calculated rate. Nearly all the rates are of silanes and germanes, and none is of Mo, W, Ru, Rh or Ir, nor of an exchange between centres, a silylation, an addition to an oxo or a transfer of O.", "In 47 random cases with a rate, most of them small, a separate search from other random starts gave one over ten times higher in 1 (2%), by 300,000 times, and over ten times lower in 2.", "DFT refines only the potential's lowest saddle for a stage, unless that fails. "], "molecules": {"CrO2Cl2": {"spin": "singlet", "reacting_bonds": ["Cr–Cl 2.11 Å, order 1.05"], "charges_e": ["Cr +0.70"], "dipole_D": 0.34, "symmetry_number": 2}, "SiH2I2": {"spin": "singlet", "reacting_bonds": ["Si–I 2.41 Å, order 1.18"], "charges_e": ["Si +0.24"], "dipole_D": 0.84, "symmetry_number": 2}, "CrO2ClI": {"spin": "singlet", "reacting_bonds": ["Cr–I 2.45 Å, order 1.16"], "charges_e": ["Cr +0.63"], "dipole_D": 1.09, "symmetry_number": 1}, "SiH2ClI": {"spin": "singlet", "reacting_bonds": ["Si–Cl 2.04 Å, order 1.18"], "charges_e": ["Si +0.30"], "dipole_D": 1.06, "symmetry_number": 1}}, "reaction_enthalpy_at_298_K_kJ_mol": {"ωB97M-V": -25.0, "PW6B95-D3(BJ)": -27.0, "PBE0-D3(BJ)": -23.6, "r²SCAN-D4": -23.6, "CCSD(T)": -25.9, "range": "3.4 kJ/mol, 14% of their mean size", "signs": "agree"}, "of_which_zero_point_kJ_mol": 0.3, "reaction_entropy_at_298_K_J_mol_K": 13.2, "ωB97M-V_reaction_free_energy_at_1_bar_kJ_mol": {"100 °C": -29.9, "200 °C": -31.3, "300 °C": -32.7, "400 °C": -34.1}, "paths": [{"whole_spin": "singlet", "tries": 192, "path": "The lowest found. A lower one may exist.", "stages": [{"saddle_between": "the reactants' complex and the products' complex, by descents in DFT", "imaginary_mode_cm-1": "97i", "enthalpy_over_the_free_reactants_at_298_K_kJ_mol": {"ωB97M-V": 101.3, "PW6B95-D3(BJ)": 87.8, "PBE0-D3(BJ)": 90.1, "r²SCAN-D4": 99.8, "CCSD(T)": 88.2, "range": "13.5 kJ/mol, 14% of their mean size", "signs": "agree"}, "of_which_zero_point_kJ_mol": 2.6, "entropy_at_298_K_J_mol_K": -178.8, "parting": ["Cr–Cl 2.42 Å, order 0.60", "Si–I 2.69 Å, order 0.64"], "forming": ["Cr–I 2.63 Å, order 0.83", "Si–Cl 2.27 Å, order 0.72"], "charge_on_the_first_reactants_atoms_e": -0.11, "structure_Å": "Cr 0.00 0.00 0.00; Cl -1.00 0.25 2.19; Cl 1.44 1.37 0.89; O -0.70 0.83 -1.08; O 0.96 -1.00 -0.67; I -4.36 -2.81 2.35; Si -3.04 -0.73 2.17; H -3.09 -0.39 3.60; H -3.78 0.23 1.33; I -1.81 -1.91 0.08"}]}], "rates": {"°C": [100, 200, 300, 400], "log10_rate_constant_cm3_per_molecule_and_s": {"ωB97M-V": [-30.0, -26.9, -24.9, -23.4], "PW6B95-D3(BJ)": [-28.1, -25.4, -23.6, -22.3], "PBE0-D3(BJ)": [-28.5, -25.7, -23.8, -22.5], "r²SCAN-D4": [-29.8, -26.7, -24.7, -23.3], "CCSD(T)": [-28.2, -25.5, -23.7, -22.4], "range": [1.9, 1.5, 1.3, 1.1]}, "ωB97M-V_log10_chance_per_collision": [-20.4, -17.3, -15.3, -13.9], "ωB97M-V_limited_at_300_°C_by": "a saddle", "ωB97M-V_tunnelling_factor_at_the_highest_saddle": [1.0, 1.0, 1.0, 1.0]}, "run_times": ["search over shapes, conformers and spins, with the learned potential OrbMol-v2, 4 runs (5 atoms): 13 to 25 s each on 4 vCPUs (AMD EPYC, Intel Xeon).", "ωB97X-D3(BJ) relaxations and vibrations, and single points in four functionals, in PySCF, 4 runs (5 atoms): 191 to 5,005 s each on 8 vCPUs (AMD EPYC, Intel Xeon).", "ωB97X-D3(BJ) relaxations and vibrations, and single points in four functionals, in PySCF, 2 runs (5 atoms): 95 to 118 s each on 4 vCPUs (AMD EPYC).", "search for a reaction's path, with the learned potential OrbMol-v2, 2 runs (10 atoms): 122 to 211 s each on 16 vCPUs (Intel Xeon).", "ωB97X-D3(BJ) saddle search and vibrations, and single points in four functionals, in PySCF (10 atoms): 2,215 s on 16 vCPUs (AMD EPYC).", "CCSD(T) in a triple-zeta basis, and MP2 in that and a quadruple-zeta one, in PySCF (10 atoms): 4,261 s on 32 vCPUs (Intel Xeon).", "CCSD(T) in a triple-zeta basis, and MP2 in that and a quadruple-zeta one, in PySCF, 3 runs (5 atoms): 122 to 498 s each on 8 vCPUs (AMD EPYC).", "CCSD(T) in a triple-zeta basis, and MP2 in that and a quadruple-zeta one, in PySCF (5 atoms): 82 s on 4 vCPUs (AMD EPYC)."]}